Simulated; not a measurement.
{"material": "P3₁21 BeF₂(10-10) on P6₃/mmc K₃Sb(0001)", "family": "junctions of semiconductors and insulators", "design": {"substrate": "K3Sb", "film": "BeF2", "fit": 1}, "method": "One abrupt interface between two stoichiometric slabs in vacuum, at 0 K, with the film strained to the substrate. Indices are on the axes of each space group's standard setting. Each crystal was relaxed beforehand in r²SCAN+rVV10 in VASP. The learned potential PET-MAD ranked its faces and endings, and with D3 chose the arrangement, and but for magnetic metals and some other magnets set the film's thinning and inner displacements and each slab's far face, which DFT holds as they are. r²SCAN+rVV10 in our DFT code (PAW, 480 eV, dipole correction) relaxed up to 6 Å on each side of the interface, and the same atoms of each slab alone, for up to three pairs of endings. The values are those of the pair with the highest work of separation less the cost of its two cuts, which is the potential's less what the bare slabs gain in DFT. Band edges are those of the unstrained bulk crystals in HSE06, plus any spin–orbit shift from r²SCAN in VASP, lined up by the atoms' potentials in each slab's middle, and followed to the interface along any field there.", "check_against_measurements": {"summary": "The valence offsets were compared with published measurements on 103 pairs, whatever face was measured, and the conduction offsets on 40, many of them derived from measured gaps. They were 0.91 and 0.93 eV off (root mean square). Half of the valence offsets were within 0.38 eV, but 19 missed by over 1 eV, and the worst by 3.9 eV. Sorted afterwards, those with a face that is said to be made neutral by a partly filled plane, or with a warning of a field, did no better than predicting no change, and those with a gap of over 6 eV were about 1.2 eV off. The work and the dipole are unchecked. About a fifth of the library was added after this comparison: most of its magnets, ordered alloys and semimetals, every crystal of over 24 atoms, and those with Pr, Nd or a noble gas.", "properties": {"valence offset": {"bar": "missed, with a mean error in a change of 0.92 eV, against a bar of 0.35 and 1.76 for predicting no change", "least_change_taken_as_resolved": "0.95 eV"}, "conduction offset": {"bar": "missed, with a mean error in a change of 0.70 eV, against a bar of 0.35 and 1.42 for predicting no change", "least_change_taken_as_resolved": "0.95 eV"}}}, "warnings": ["Nothing tests how far the two crystals would react in time, or whether this interface could be grown. Other faces, endings or oxygen contents can give very different values."], "caution": "Some of these results are doubtful; see the notes after them.", "substrate": {"formula": "K3Sb", "space_group": "P6_3/mmc", "lattice_lengths_A": [6.03, 6.03, 10.693], "face": "(0001)", "cells_in_the_ending": 1, "outer_planes_before_relaxing": "K, KSb at 1.8 Å", "on_the_relaxed_bare_face": "each element's outermost atom lies at a depth of 0.0 Å for K and 1.8 Å for Sb", "hse06_gap_eV": 0.87, "r2scan_rvv10_gap_without_spin_orbit_coupling_eV": 0.79, "spin_orbit_coupling_included": true, "bare_ionisation_energy_eV": 2.48, "bare_electron_affinity_eV": 1.61}, "film": {"formula": "BeF2", "space_group": "P3_121", "lattice_lengths_A": [4.613, 4.613, 5.093], "face": "(10-10)", "cells_in_the_ending": 1, "outer_planes_before_relaxing": "F, Be at 0.5 Å, F at 1.0 Å, F at 1.6 Å", "on_the_relaxed_bare_face": "each element's outermost atom lies at a depth of 0.0 Å for F and 0.6 Å for Be", "note": "The lattice lengths are the unstrained crystal's, and the bare levels the strained film's.", "hse06_gap_eV": 11.07, "r2scan_rvv10_gap_without_spin_orbit_coupling_eV": 9.47, "spin_orbit_coupling_included": false, "bare_ionisation_energy_eV": 12.57, "bare_electron_affinity_eV": 1.5}, "fit": "4 cells of BeF₂(10-10) on 3 of K₃Sb(0001), with [0001] along [1-100], in 94.5 Å² and 240 atoms; the film is strained by +2.5% and −2.0% in the plane and −0.1% along its normal", "values": {"valence_offset_eV": -7.23, "conduction_offset_eV": 2.97, "work_of_separation_J_per_m2": 0.82, "shortest_distance_across_A": 2.36, "interface_dipole_eV": 2.86, "alignment": "straddling (type I), with the lower conduction edge in K₃Sb and the higher valence edge in K₃Sb"}, "standard_errors": {}, "definitions": {"valence_offset_eV": "The film's valence edge less the substrate's.", "conduction_offset_eV": "The film's conduction edge less the substrate's.", "work_of_separation_J_per_m2": "The energy to part the interface into two relaxed slabs, with the film still strained.", "shortest_distance_across_A": "The shortest distance between an atom of the substrate and one of the film.", "interface_dipole_eV": "How far joining raises the film's levels against the substrate's, from where a common vacuum level puts them."}, "search": ["the learned potential PET-MAD, with D3's dispersion, relaxed 32 placings of 2 pairs of endings, and has a work of separation of 1.00 J/m² for this one", "K₃Sb ends, before relaxing and in one cell of its face, in K, KSb at 1.8 Å", "BeF₂ ends, before relaxing and in one cell of its face, in F, Be at 0.5 Å, F at 1.0 Å, F at 1.6 Å", "BeF₂ is chiral, and the search may have laid it in either hand"], "other_endings": ["in the same DFT with BeF₂ ending in F, BeF at 0.6 Å, BeF at 1.1 Å, F at 1.7 Å, which ranks 0.12 J/m² behind: valence offset −7.88 eV, conduction offset +2.32 eV, dipole +2.28 eV and work of separation 0.68 J/m², with a bare ionisation energy of 12.64 eV for BeF₂ and F–K nearest across (its joined cell's furthest atom, of Be, moved 1.64 Å; less sure, for a rearranged joined cell)"], "bonding": "shortest distance across 2.36 Å (Be–Sb, the film's atom first); contacts within 1.17 times their covalent radii and 0.7 Å of both atoms' shortest: Be–Sb 3.2 per nm² at 2.36–2.63 Å, F–K 22.2 per nm² at 2.54–3.01 Å, Be–K 5.3 per nm² at 3.04–3.26 Å", "structure": {"cell_A": [[0.0, 10.444, 0.0], [-9.045, -5.222, 0.0], [0.0, 0.0, 60.48]], "symbols": "K K Sb K K K Sb K K K Sb K K K Sb K K K Sb K K K Sb K K K Sb K K K Sb K K K Sb K K K Sb K K K Sb K K K Sb K K K Sb K K K Sb K K K Sb K F F Be Be F F F Be F F F Be Be F F F Be F F F Be Be F F F Be F F F Be Be F F F Be F F F Be Be F F F Be F F F Be Be F F F Be F F F Be Be F F F Be F F F Be Be F F F Be F F F Be Be F F F Be F F F Be Be F F F Be F F F Be Be F F F Be F F F Be Be F F F Be F F F Be Be F F F Be F F F Be Be F F F Be F F F Be Be F F F Be F F F Be Be F F F Be F F F Be Be F F F Be F F F Be Be F F F Be F F F Be Be F F F Be F F F Be Be F F F Be F", "substrate_atoms": 60, "positions_from_the_learned_potential_A": [[-6.03, 3.48, 7.86], [-6.03, -0.0, 9.65], [-3.01, 1.75, 9.59], [-6.04, 3.48, 11.43], [-3.02, 1.74, 13.2], [-6.03, 0.0, 14.99], [-6.03, 3.48, 14.99], [-3.02, 1.74, 16.78], [-6.03, 3.48, 18.55], [-6.03, 0.0, 20.34], [-3.02, 1.74, 20.34], [-6.03, 3.48, 22.12], [-3.02, 1.74, 23.9], [-6.03, 0.0, 25.68], [-6.03, 3.48, 25.68], [-3.02, 1.74, 27.47], [-5.8, 3.7, 29.34], [-5.91, 0.09, 30.64], [-3.15, 1.82, 31.11], [-6.71, 3.67, 32.84], [-9.04, -1.74, 7.86], [-9.04, 5.22, 9.65], [-6.02, -3.48, 9.59], [-0.01, 3.48, 11.43], [-6.03, -3.48, 13.2], [0.0, 0.0, 14.99], [0.0, 3.48, 14.99], [-6.03, -3.48, 16.78], [0.0, 3.48, 18.55], [0.0, 0.0, 20.34], [-6.03, -3.48, 20.34], [0.0, 3.48, 22.12], [-6.03, -3.48, 23.9], [0.0, 0.0, 25.68], [0.0, 3.48, 25.68], [-6.03, -3.48, 27.47], [-0.28, 3.63, 29.56], [-0.08, 0.18, 30.96], [-5.96, 6.99, 30.7], [-7.49, -1.33, 32.99], [-3.01, 8.7, 7.86], [-3.01, 5.22, 9.65], [-9.04, 1.75, 9.59], [-3.02, -1.75, 11.43], [0.0, 6.96, 13.2], [-3.02, 5.22, 14.99], [-3.02, 8.7, 14.99], [0.0, 6.96, 16.78], [-3.02, 8.7, 18.55], [-3.02, 5.22, 20.34], [0.0, 6.96, 20.34], [-3.02, 8.7, 22.12], [0.0, 6.96, 23.9], [-3.02, 5.22, 25.68], [-3.02, 8.7, 25.68], [0.0, 6.96, 27.47], [-2.98, 8.31, 29.33], [-3.08, 5.01, 32.37], [-8.98, 1.75, 31.0], [-2.84, -1.49, 32.86], [-0.76, 7.04, 52.62], [-8.96, -0.96, 52.23], [-7.71, -0.49, 51.62], [-0.77, 8.2, 51.77], [-6.69, -1.54, 51.47], [-7.57, 0.8, 50.89], [-0.23, 7.87, 50.3], [-8.47, 1.46, 49.78], [-0.3, 5.51, 49.27], [-7.56, 2.0, 48.65], [-6.76, -0.86, 48.15], [-0.82, 4.92, 47.94], [-7.6, 3.17, 47.62], [-9.02, -1.49, 47.41], [-0.79, 6.09, 46.92], [-7.08, 2.61, 46.28], [-1.67, 6.65, 45.78], [-7.08, 0.26, 45.29], [-0.79, 7.22, 44.64], [-9.02, -0.86, 44.15], [-7.6, -0.3, 43.95], [-0.82, 8.39, 43.62], [-6.76, -1.49, 43.42], [-7.57, 0.87, 42.92], [-0.3, 7.83, 42.29], [-8.46, 1.43, 41.79], [-0.3, 5.48, 41.29], [-7.58, 2.0, 40.65], [-6.76, -0.86, 40.16], [-0.82, 4.92, 39.95], [-7.6, 3.17, 39.63], [-9.02, -1.49, 39.43], [-0.79, 6.09, 38.93], [-7.02, 2.67, 38.27], [-1.74, 6.6, 37.87], [-7.2, 0.43, 37.2], [-0.94, 7.03, 36.6], [-0.09, 4.4, 36.25], [-7.8, -0.12, 35.92], [-0.99, 8.26, 35.71], [-6.9, -1.4, 35.51], [-7.87, 0.81, 34.67], [-0.56, 7.82, 34.28], [-0.1, 6.46, 33.57], [-0.96, 5.27, 33.72], [-5.28, 1.82, 52.62], [-4.44, -0.96, 52.23], [-3.19, -0.49, 51.62], [-5.29, 2.98, 51.77], [-2.17, 8.9, 51.47], [-3.05, 0.8, 50.89], [-4.75, 2.64, 50.3], [-3.94, 1.46, 49.78], [-4.82, 0.28, 49.27], [-3.04, 2.0, 48.65], [-2.24, -0.86, 48.15], [-5.34, -0.3, 47.94], [-3.08, 3.17, 47.62], [-4.5, -1.49, 47.41], [-5.31, 0.87, 46.92], [-2.56, 2.61, 46.28], [-6.2, 1.43, 45.78], [-2.56, 0.26, 45.29], [-5.32, 2.0, 44.64], [-4.5, -0.86, 44.15], [-3.08, -0.3, 43.95], [-5.34, 3.17, 43.62], [-2.24, 8.95, 43.42], [-3.05, 0.87, 42.92], [-4.82, 2.61, 42.29], [-3.94, 1.43, 41.79], [-4.82, 0.26, 41.29], [-3.06, 2.0, 40.65], [-2.24, -0.86, 40.16], [-5.34, -0.3, 39.95], [-3.08, 3.17, 39.63], [-4.5, -1.49, 39.43], [-5.31, 0.87, 38.93], [-2.54, 2.64, 38.27], [-6.19, 1.45, 37.82], [-2.59, 0.36, 37.2], [-5.26, 1.87, 36.63], [-4.61, -0.84, 36.41], [-3.22, -0.27, 35.98], [-5.34, 3.07, 35.71], [-2.4, 8.9, 35.54], [-3.27, 0.65, 34.7], [-4.79, 2.65, 34.29], [-4.22, 1.32, 33.49], [-5.32, 0.3, 33.29], [-5.28, 7.04, 52.62], [-4.44, 4.26, 52.23], [-3.19, 4.73, 51.62], [-5.29, -2.25, 51.77], [-2.17, 3.68, 51.47], [-3.05, 6.03, 50.89], [-4.75, -2.58, 50.3], [-3.94, 6.68, 49.78], [-4.82, 5.51, 49.27], [-3.04, 7.22, 48.65], [-2.24, 4.36, 48.15], [-5.34, 4.92, 47.94], [-3.08, 8.39, 47.62], [-4.5, 3.73, 47.41], [-5.31, 6.09, 46.92], [-2.56, 7.83, 46.28], [-6.2, 6.65, 45.78], [-2.56, 5.48, 45.29], [-5.32, 7.22, 44.64], [-4.5, 4.36, 44.15], [-3.08, 4.92, 43.95], [-5.34, -2.05, 43.62], [-2.24, 3.73, 43.42], [-3.05, 6.09, 42.92], [-4.82, -2.62, 42.29], [-3.94, 6.65, 41.79], [-4.82, 5.48, 41.29], [-3.06, 7.22, 40.65], [-2.24, 4.36, 40.16], [-5.34, 4.92, 39.95], [-3.08, 8.39, 39.63], [-4.5, 3.73, 39.43], [-5.31, 6.09, 38.93], [-2.58, 7.83, 38.26], [-6.29, 6.56, 37.88], [-2.66, 5.39, 37.49], [-5.46, 7.06, 36.46], [-4.61, 4.27, 36.36], [-3.18, 4.83, 36.2], [-5.48, -1.88, 35.78], [-2.37, 3.68, 35.56], [-3.33, 6.07, 35.21], [-4.86, -2.45, 34.44], [-4.77, 6.49, 34.9], [-5.46, 5.51, 34.08], [-0.76, 1.82, 52.62], [-8.96, 4.26, 52.23], [-7.71, 4.73, 51.62], [-0.77, 2.98, 51.77], [-6.69, 3.68, 51.47], [-7.57, 6.03, 50.89], [-0.23, 2.64, 50.3], [-8.47, -3.76, 49.78], [-0.3, 0.28, 49.27], [-7.56, -3.22, 48.65], [-6.76, 4.36, 48.15], [-0.82, -0.3, 47.94], [-7.6, -2.06, 47.62], [-9.02, 3.73, 47.41], [-0.79, 0.87, 46.92], [-7.08, -2.62, 46.28], [-1.67, 1.43, 45.78], [-7.08, 5.48, 45.29], [-0.79, 2.0, 44.64], [-9.02, 4.36, 44.15], [-7.6, 4.92, 43.95], [-0.82, 3.17, 43.62], [-6.76, 3.73, 43.42], [-7.57, -4.36, 42.92], [-0.3, 2.61, 42.29], [-8.46, -3.79, 41.79], [-0.3, 0.26, 41.29], [-7.58, -3.23, 40.65], [-6.76, 4.36, 40.16], [-0.82, -0.3, 39.95], [-7.6, -2.05, 39.63], [-9.02, 3.73, 39.43], [-0.79, 0.87, 38.93], [-7.06, -2.62, 38.24], [-1.68, 1.45, 37.84], [-7.15, 5.37, 37.41], [-0.78, 1.97, 36.63], [-0.09, 9.38, 36.3], [-7.71, 4.71, 36.16], [-0.92, 3.23, 35.74], [-6.83, 3.59, 35.53], [-7.87, -4.51, 35.13], [-0.37, 2.57, 34.36], [-0.08, 1.09, 34.42], [-0.65, 0.11, 33.53]], "relaxed_positions_A": [[-6.03, 3.48, 7.86], [-6.03, -0.0, 9.65], [-3.01, 1.75, 9.59], [-6.04, 3.48, 11.43], [-3.02, 1.74, 13.2], [-6.03, 0.0, 14.99], [-6.03, 3.48, 14.99], [-3.02, 1.74, 16.78], [-6.03, 3.48, 18.55], [-6.03, 0.0, 20.34], [-3.02, 1.74, 20.34], [-6.03, 3.48, 22.12], [-3.02, 1.74, 23.9], [-6.03, 0.0, 25.68], [-6.03, 3.48, 25.68], [-3.02, 1.74, 27.47], [-5.73, 3.72, 29.36], [-5.97, 0.13, 30.56], [-3.13, 1.76, 31.04], [-6.9, 3.48, 32.91], [-9.04, -1.74, 7.86], [-9.04, 5.22, 9.65], [-6.02, -3.48, 9.59], [-0.01, 3.48, 11.43], [-6.03, -3.48, 13.2], [0.0, 0.0, 14.99], [0.0, 3.48, 14.99], [-6.03, -3.48, 16.78], [0.0, 3.48, 18.55], [0.0, 0.0, 20.34], [-6.03, -3.48, 20.34], [0.0, 3.48, 22.12], [-6.03, -3.48, 23.9], [0.0, 0.0, 25.68], [0.0, 3.48, 25.68], [-6.03, -3.48, 27.47], [-0.43, 3.7, 29.55], [-0.12, 0.19, 30.81], [-6.04, 7.04, 30.87], [-7.51, -1.0, 33.1], [-3.01, 8.7, 7.86], [-3.01, 5.22, 9.65], [-9.04, 1.75, 9.59], [-3.02, -1.75, 11.43], [0.0, 6.96, 13.2], [-3.02, 5.22, 14.99], [-3.02, 8.7, 14.99], [0.0, 6.96, 16.78], [-3.02, 8.7, 18.55], [-3.02, 5.22, 20.34], [0.0, 6.96, 20.34], [-3.02, 8.7, 22.12], [0.0, 6.96, 23.9], [-3.02, 5.22, 25.68], [-3.02, 8.7, 25.68], [0.0, 6.96, 27.47], [-3.02, 8.38, 29.3], [-3.05, 4.71, 32.69], [-9.11, 1.84, 30.82], [-2.92, -1.49, 32.85], [-0.8, 7.03, 52.61], [-9.01, -0.97, 52.22], [-7.76, -0.5, 51.6], [-0.82, 8.19, 51.76], [-6.74, -1.55, 51.46], [-7.62, 0.79, 50.88], [-0.28, 7.85, 50.29], [-8.51, 1.45, 49.77], [-0.35, 5.49, 49.26], [-7.61, 1.99, 48.64], [-6.81, -0.88, 48.14], [-0.87, 4.91, 47.93], [-7.65, 3.15, 47.61], [-9.07, -1.5, 47.4], [-0.84, 6.08, 46.9], [-7.13, 2.59, 46.27], [-1.72, 6.64, 45.77], [-7.13, 0.25, 45.27], [-0.84, 7.21, 44.63], [-9.07, -0.88, 44.14], [-7.65, -0.31, 43.93], [-0.87, 8.38, 43.61], [-6.81, -1.5, 43.41], [-7.62, 0.85, 42.91], [-0.34, 7.81, 42.28], [-8.51, 1.42, 41.78], [-0.34, 5.47, 41.28], [-7.63, 1.98, 40.64], [-6.81, -0.88, 40.14], [-0.86, 4.91, 39.94], [-7.65, 3.16, 39.62], [-9.07, -1.5, 39.41], [-0.84, 6.08, 38.92], [-7.08, 2.64, 38.28], [-1.75, 6.61, 37.79], [-7.19, 0.28, 37.39], [-0.87, 7.13, 36.62], [-0.1, 4.42, 36.23], [-7.71, -0.19, 36.02], [-0.91, 8.27, 35.62], [-6.94, -1.55, 35.62], [-7.55, 0.82, 34.96], [-0.49, 7.8, 34.19], [-0.42, 6.64, 33.14], [-0.74, 5.31, 33.63], [-5.33, 1.81, 52.61], [-4.49, -0.97, 52.22], [-3.23, -0.5, 51.6], [-5.34, 2.96, 51.76], [-2.22, 8.89, 51.46], [-3.09, 0.79, 50.88], [-4.8, 2.63, 50.29], [-3.99, 1.45, 49.77], [-4.87, 0.27, 49.26], [-3.08, 1.99, 48.64], [-2.29, -0.88, 48.14], [-5.39, -0.31, 47.93], [-3.13, 3.15, 47.61], [-4.55, -1.5, 47.4], [-5.36, 0.85, 46.9], [-2.6, 2.59, 46.27], [-6.24, 1.42, 45.77], [-2.61, 0.25, 45.27], [-5.36, 1.98, 44.63], [-4.55, -0.88, 44.14], [-3.13, -0.31, 43.93], [-5.39, 3.16, 43.61], [-2.28, 8.94, 43.41], [-3.1, 0.85, 42.91], [-4.86, 2.59, 42.28], [-3.98, 1.42, 41.78], [-4.87, 0.25, 41.28], [-3.1, 1.98, 40.64], [-2.28, -0.88, 40.14], [-5.39, -0.31, 39.94], [-3.13, 3.16, 39.62], [-4.55, -1.5, 39.41], [-5.36, 0.85, 38.92], [-2.58, 2.6, 38.29], [-6.24, 1.43, 37.79], [-2.64, 0.34, 37.14], [-5.31, 1.91, 36.64], [-4.59, -0.94, 36.07], [-3.21, -0.29, 35.85], [-5.29, 3.09, 35.65], [-2.31, 8.92, 35.45], [-3.21, 0.67, 34.62], [-4.79, 2.59, 34.25], [-4.17, 1.31, 33.41], [-5.24, 0.27, 33.2], [-5.33, 7.03, 52.61], [-4.49, 4.25, 52.22], [-3.23, 4.72, 51.6], [-5.34, -2.26, 51.76], [-2.22, 3.67, 51.46], [-3.09, 6.01, 50.88], [-4.8, -2.59, 50.29], [-3.99, 6.67, 49.77], [-4.87, 5.49, 49.26], [-3.08, 7.21, 48.64], [-2.29, 4.35, 48.14], [-5.39, 4.91, 47.93], [-3.13, 8.37, 47.61], [-4.55, 3.72, 47.4], [-5.36, 6.08, 46.9], [-2.6, 7.81, 46.27], [-6.24, 6.64, 45.77], [-2.61, 5.47, 45.27], [-5.36, 7.21, 44.63], [-4.55, 4.35, 44.14], [-3.13, 4.91, 43.93], [-5.39, -2.07, 43.61], [-2.28, 3.72, 43.41], [-3.1, 6.08, 42.91], [-4.86, -2.63, 42.28], [-3.98, 6.64, 41.78], [-4.87, 5.47, 41.28], [-3.1, 7.21, 40.64], [-2.28, 4.35, 40.14], [-5.39, 4.91, 39.94], [-3.13, 8.38, 39.62], [-4.55, 3.72, 39.41], [-5.36, 6.08, 38.92], [-2.58, 7.83, 38.29], [-6.25, 6.62, 37.79], [-2.64, 5.45, 37.34], [-5.41, 7.14, 36.61], [-4.54, 4.3, 36.21], [-3.17, 5.01, 35.93], [-5.5, -2.11, 35.64], [-2.33, 3.72, 35.42], [-3.1, 6.11, 34.94], [-5.23, -2.59, 34.17], [-5.54, 6.69, 33.15], [-5.42, 5.37, 33.75], [-0.8, 1.81, 52.61], [-9.01, 4.25, 52.22], [-7.76, 4.72, 51.6], [-0.82, 2.96, 51.76], [-6.74, 3.67, 51.46], [-7.62, 6.01, 50.88], [-0.28, 2.63, 50.29], [-8.51, -3.77, 49.77], [-0.35, 0.27, 49.26], [-7.61, -3.23, 48.64], [-6.81, 4.35, 48.14], [-0.87, -0.31, 47.93], [-7.65, -2.07, 47.61], [-9.07, 3.72, 47.4], [-0.84, 0.85, 46.9], [-7.13, -2.63, 46.27], [-1.72, 1.42, 45.77], [-7.13, 5.47, 45.27], [-0.84, 1.98, 44.63], [-9.07, 4.35, 44.14], [-7.65, 4.91, 43.93], [-0.87, 3.16, 43.61], [-6.81, 3.72, 43.41], [-7.62, -4.37, 42.91], [-0.34, 2.59, 42.28], [-8.51, -3.8, 41.78], [-0.34, 0.25, 41.28], [-7.63, -3.24, 40.64], [-6.81, 4.35, 40.14], [-0.86, -0.31, 39.94], [-7.65, -2.07, 39.62], [-9.07, 3.72, 39.41], [-0.84, 0.85, 38.92], [-7.12, -2.64, 38.29], [-1.72, 1.43, 37.77], [-7.16, 5.42, 37.37], [-0.83, 2.01, 36.63], [-0.03, 9.44, 36.17], [-7.65, 4.78, 36.07], [-0.91, 3.25, 35.68], [-6.78, 3.64, 35.51], [-7.76, -4.45, 35.04], [-0.32, 2.58, 34.33], [0.09, 1.14, 34.21], [-0.46, 0.1, 33.39]], "largest_force_eV_per_A": 0.056}, "notes_on_the_results": {"warnings": ["The joined cell has rearranged, moving an atom of K in K₃Sb by 1.7 Å and an atom of Be in BeF₂ by 1.7 Å, and another search could end elsewhere.", "The crystals have begun to react or mix, and the values include that. These atoms have lost at least half of their shortest bonds to their own crystal, and are bonded to the other: 2 F of BeF₂ (from Be to K)."]}, "run_times": ["structure search with the learned potential PET-MAD and D3 (240 atoms): 1,273 s on 16 vCPUs (AMD EPYC).", "r²SCAN+rVV10 potentials and edges of a bulk crystal in our DFT code, 2 runs (8 to 9 atoms): 5 to 6 s each on 16 vCPUs (AMD EPYC).", "HSE06 band edges of a bulk crystal in our DFT code, 2 runs (8 to 9 atoms): 9 to 23 s each on 16 vCPUs (AMD EPYC, Intel Xeon).", "r²SCAN+rVV10 relaxation of a slab in our DFT code, 6 runs (60 to 240 atoms): 35 to 3,617 s each on 16 vCPUs (AMD EPYC, Intel Xeon).", "r²SCAN+rVV10 single point of a slab in our DFT code, 2 runs (240 atoms): 281 to 361 s each on 60 vCPUs (AMD EPYC, Intel Xeon).", "r²SCAN+rVV10 single point of a slab in our DFT code, 3 runs (60 to 180 atoms): 118 to 207 s each on 16 vCPUs (AMD EPYC, Intel Xeon)."]}